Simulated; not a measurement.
{"material": "amorphous Si₈₀Al₁₄Ti₆ oxynitride with 30% N", "family": "silicate, aluminate and oxynitride glasses", "design": {"Al": 14, "Mg": 0, "Sr": 0, "La": 0, "Y": 0, "Sc": 0, "Ta": 0, "Ti": 6, "nitrogen": 30}, "nominal_atomic_percent": {"Si": 29.87, "Al": 5.23, "Ti": 2.24, "O": 43.86, "N": 18.8}, "method": "One small cell of this glass, which a learned potential quenched from the melt. r²SCAN in the DFT code relaxed the atoms without spin, in a cell whose volume the potential had set, and HSE06 was run on the result. A gap lies between a cell's highest filled and lowest empty levels at Γ, so tail and defect states count. The formation energy is from the elements' crystals and O₂ and N₂ molecules, with no correction. The quench is many orders of magnitude faster than any real melt's, and the glass has no hydrogen or pores, so a deposited film may be denser or lighter. This composition may crystallise, unmix or lose nitrogen when it is really melted.", "check_against_measurements": "None of these values has been checked against measurements.", "atoms_in_the_cell": {"Al": 4, "N": 16, "O": 36, "Si": 25, "Ti": 2}, "shows_crystalline_order": false, "formation_energy_ev_per_atom": -2.272, "r2scan_gap_ev": 1.563, "hse06_gap_ev": 2.73, "relaxation": {"converged": true, "steps": 5, "energy_change_ev": -0.117, "largest_force_left_ev_per_angstrom": 0.048}, "structure_from_the_learned_potential": {"cubic_cell_side_angstrom": 10.272, "positions_angstrom": {"Al": [[1.24, 1.16, 8.088], [6.483, 7.18, 5.784], [0.781, 9.926, 3.485], [4.592, 5.25, 7.693]], "N": [[4.372, 1.533, 3.66], [8.286, 6.303, 9.15], [3.745, 9.348, 4.963], [6.438, 7.415, 3.958], [9.58, 3.306, 4.045], [5.078, 3.495, 7.914], [10.183, 1.954, 9.331], [6.164, 6.518, 1.232], [0.036, 1.854, 6.687], [5.346, 6.638, 8.979], [7.863, 9.163, 2.361], [9.759, 0.868, 3.861], [9.305, 2.328, 1.352], [8.034, 3.494, 7.883], [1.034, 7.114, 9.072], [5.628, 8.471, 6.719]], "O": [[8.256, 0.065, 10.117], [5.052, 9.412, 2.585], [6.549, 4.393, 9.936], [10.211, 9.975, 1.275], [8.01, 6.921, 6.563], [9.547, 7.407, 0.836], [1.762, 2.016, 4.599], [2.772, 1.905, 7.892], [8.215, 5.482, 2.809], [1.581, 3.354, 1.014], [2.992, 8.055, 0.463], [6.067, 9.417, 9.125], [10.113, 4.812, 10.19], [4.918, 0.937, 6.745], [7.887, 4.812, 5.314], [2.285, 7.26, 4.081], [0.172, 8.201, 2.966], [3.724, 3.175, 5.721], [0.186, 5.466, 7.231], [3.562, 8.569, 8.41], [3.484, 5.228, 0.984], [2.879, 5.413, 7.768], [1.26, 5.728, 2.229], [2.966, 3.911, 3.232], [2.01, 7.482, 6.584], [2.359, 10.124, 2.718], [6.237, 2.804, 5.207], [5.591, 5.531, 6.138], [7.249, 1.884, 3.034], [6.272, 0.006, 4.677], [1.118, 9.422, 5.129], [10.186, 5.989, 4.438], [5.862, 4.865, 3.591], [6.398, 1.795, 9.48], [1.435, 9.889, 8.971], [7.994, 0.793, 7.739]], "Si": [[3.801, 10.15, 3.389], [3.193, 2.675, 4.264], [9.863, 6.435, 9.876], [0.09, 3.269, 0.337], [4.097, 2.349, 7.119], [6.516, 8.948, 3.213], [0.91, 6.77, 3.417], [9.036, 4.891, 4.103], [2.167, 8.483, 9.326], [2.32, 4.522, 1.881], [9.285, 8.661, 1.794], [6.283, 4.417, 5.095], [7.092, 0.4, 9.059], [2.322, 8.398, 5.299], [6.528, 3.263, 8.753], [5.069, 9.823, 5.907], [9.51, 0.906, 0.394], [9.032, 2.107, 7.781], [8.906, 2.062, 3.014], [1.55, 6.305, 7.616], [5.165, 8.302, 8.326], [6.673, 6.118, 2.838], [6.785, 6.011, 9.931], [0.161, 2.013, 4.976], [6.047, 1.624, 4.082]], "Ti": [[8.639, 5.471, 7.389], [4.312, 6.753, 0.55]]}}, "structure_relaxed_by_dft": {"cubic_cell_side_angstrom": 10.272, "positions_angstrom": {"Al": [[1.237, 1.187, 8.103], [6.473, 7.17, 5.774], [0.788, 9.935, 3.485], [4.578, 5.227, 7.694]], "N": [[4.371, 1.53, 3.671], [8.307, 6.278, 9.156], [3.741, 9.358, 4.947], [6.397, 7.407, 3.953], [9.576, 3.312, 4.039], [5.077, 3.484, 7.934], [10.186, 1.949, 9.344], [6.163, 6.526, 1.229], [0.027, 1.877, 6.69], [5.341, 6.64, 8.983], [7.851, 9.128, 2.343], [9.766, 0.873, 3.861], [9.322, 2.308, 1.358], [8.024, 3.515, 7.9], [1.062, 7.13, 9.076], [5.619, 8.469, 6.709]], "O": [[8.254, 0.049, 10.136], [5.05, 9.421, 2.556], [6.53, 4.407, 9.951], [10.224, 9.97, 1.269], [7.975, 6.911, 6.594], [9.545, 7.39, 0.831], [1.762, 2.009, 4.604], [2.769, 1.906, 7.868], [8.19, 5.476, 2.796], [1.582, 3.343, 1.046], [3.029, 8.033, 0.454], [6.063, 9.427, 9.124], [10.14, 4.811, 10.207], [4.908, 0.929, 6.733], [7.875, 4.835, 5.295], [2.278, 7.261, 4.08], [0.169, 8.203, 2.961], [3.731, 3.189, 5.72], [0.193, 5.495, 7.243], [3.566, 8.598, 8.408], [3.503, 5.214, 1.008], [2.877, 5.428, 7.773], [1.27, 5.72, 2.24], [2.961, 3.906, 3.247], [2.033, 7.507, 6.586], [2.363, 10.12, 2.71], [6.259, 2.794, 5.205], [5.589, 5.509, 6.139], [7.254, 1.871, 3.036], [6.273, 10.266, 4.66], [1.112, 9.419, 5.128], [10.162, 5.996, 4.418], [5.854, 4.842, 3.584], [6.411, 1.797, 9.505], [1.437, 9.899, 8.983], [7.999, 0.798, 7.757]], "Si": [[3.804, 10.148, 3.372], [3.188, 2.67, 4.279], [9.893, 6.429, 9.865], [0.097, 3.264, 0.346], [4.102, 2.349, 7.117], [6.501, 8.936, 3.192], [0.903, 6.773, 3.416], [9.018, 4.893, 4.085], [2.181, 8.513, 9.334], [2.319, 4.513, 1.899], [9.288, 8.658, 1.783], [6.285, 4.404, 5.087], [7.099, 0.402, 9.071], [2.323, 8.408, 5.28], [6.529, 3.262, 8.784], [5.065, 9.823, 5.884], [9.51, 0.898, 0.386], [9.011, 2.126, 7.764], [8.909, 2.061, 3.015], [1.562, 6.342, 7.612], [5.166, 8.318, 8.32], [6.648, 6.111, 2.836], [6.801, 6.013, 9.939], [0.16, 2.016, 4.976], [6.048, 1.623, 4.077]], "Ti": [[8.644, 5.481, 7.382], [4.308, 6.727, 0.533]]}}, "run_times": ["a learned potential's quench at 7 K/ps in LAMMPS, 4 melts to a run, 4 runs (399 atoms): 4,714 to 5,205 s each on 4 vCPUs (AMD EPYC).", "a learned potential's quench of 6 small cells in LAMMPS (83 atoms): 313 s on 4 vCPUs (AMD EPYC).", "r²SCAN relaxation, 6 runs (78 to 83 atoms): 25 to 61 s each on 16 vCPUs (AMD EPYC, Intel Xeon).", "r²SCAN single point, 6 runs (78 to 83 atoms): 6 to 10 s each on 16 vCPUs (AMD EPYC).", "HSE06 single point, 6 runs (78 to 83 atoms): 17 to 23 s each on 16 vCPUs (AMD EPYC)."]}